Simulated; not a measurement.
{"material": "Pnma Ca₂SiO₄(100) on Fm-3m KI(110)", "family": "junctions of semiconductors and insulators", "design": {"substrate": "KI", "film": "Ca2SiO4", "fit": 1}, "method": "One abrupt interface between two stoichiometric slabs in vacuum, at 0 K, with the film strained to the substrate. Indices are on the axes of each space group's standard setting. Each crystal was relaxed beforehand in r²SCAN+rVV10 in VASP. The learned potential PET-MAD ranked its faces and endings, and with D3 chose the arrangement, and but for magnetic metals and some other magnets set the film's thinning and inner displacements and each slab's far face, which DFT holds as they are. r²SCAN+rVV10 in our DFT code (PAW, 480 eV, dipole correction) relaxed up to 6 Å on each side of the interface, and the same atoms of each slab alone, for up to three pairs of endings. The values are those of the pair with the highest work of separation less the cost of its two cuts, which is the potential's less what the bare slabs gain in DFT. Band edges are those of the unstrained bulk crystals in HSE06, plus any spin–orbit shift from r²SCAN in VASP, lined up by the atoms' potentials in each slab's middle, and followed to the interface along any field there.", "check_against_measurements": {"summary": "The valence offsets were compared with published measurements on 103 pairs, whatever face was measured, and the conduction offsets on 40, many of them derived from measured gaps. They were 0.91 and 0.93 eV off (root mean square). Half of the valence offsets were within 0.38 eV, but 19 missed by over 1 eV, and the worst by 3.9 eV. Sorted afterwards, those with a face that is said to be made neutral by a partly filled plane, or with a warning of a field, did no better than predicting no change, and those with a gap of over 6 eV were about 1.2 eV off. The work and the dipole are unchecked. About a fifth of the library was added after this comparison: most of its magnets, ordered alloys and semimetals, every crystal of over 24 atoms, and those with Pr, Nd or a noble gas.", "properties": {"valence offset": {"bar": "missed, with a mean error in a change of 0.92 eV, against a bar of 0.35 and 1.76 for predicting no change", "least_change_taken_as_resolved": "0.95 eV"}, "conduction offset": {"bar": "missed, with a mean error in a change of 0.70 eV, against a bar of 0.35 and 1.42 for predicting no change", "least_change_taken_as_resolved": "0.95 eV"}}}, "known_limit": "Our DFT code often warns that a k-mesh, which is shifted off Γ, lacks the crystal's symmetry. For 107 bulk crystals with that warning, the HSE06 gaps were within 0.1 eV of VASP's. Its effect on the slabs is untested.", "warnings": ["Only those faces of Ca₂SiO₄ that have small cells were tried, so it may have one of lower energy.", "Nothing tests how far the two crystals would react in time, or whether this interface could be grown. Other faces, endings or oxygen contents can give very different values."], "substrate": {"formula": "KI", "space_group": "Fm-3m", "lattice_lengths_A": [7.013, 7.013, 7.013], "face": "(110)", "cells_in_the_ending": 1, "outer_planes_before_relaxing": "KI, KI at 2.5 Å", "on_the_relaxed_bare_face": "each element's outermost atom lies at a depth of 0.0 Å for I and 0.1 Å for K", "hse06_gap_eV": 4.71, "r2scan_rvv10_gap_without_spin_orbit_coupling_eV": 4.57, "spin_orbit_coupling_included": true, "bare_ionisation_energy_eV": 5.94, "bare_electron_affinity_eV": 1.23}, "film": {"formula": "Ca2SiO4", "space_group": "Pnma", "lattice_lengths_A": [11.174, 6.745, 5.072], "face": "(100)", "cells_in_the_ending": 1, "outer_planes_before_relaxing": "Ca, O₂ at 0.6 Å, SiO at 1.4 Å, O at 2.0 Å", "on_the_relaxed_bare_face": "each element's outermost atom lies at a depth of 0.0 Å for Ca, 0.2 Å for O and 0.9 Å for Si", "note": "The lattice lengths are the unstrained crystal's, and the bare levels the strained film's.", "hse06_gap_eV": 5.93, "r2scan_rvv10_gap_without_spin_orbit_coupling_eV": 4.7, "spin_orbit_coupling_included": false, "bare_ionisation_energy_eV": 5.93, "bare_electron_affinity_eV": -0.0}, "fit": "1 cell of Ca₂SiO₄(100) on 1 of KI(110), with [001] along [1-10], in 34.8 Å² and 72 atoms; the film is strained by +4.0% and −2.2% in the plane and −0.8% along its normal", "values": {"valence_offset_eV": -0.62, "conduction_offset_eV": 0.6, "work_of_separation_J_per_m2": 1.04, "shortest_distance_across_A": 2.77, "interface_dipole_eV": -0.63, "alignment": "straddling (type I), with the lower conduction edge in KI and the higher valence edge in KI"}, "standard_errors": {}, "definitions": {"valence_offset_eV": "The film's valence edge less the substrate's.", "conduction_offset_eV": "The film's conduction edge less the substrate's.", "work_of_separation_J_per_m2": "The energy to part the interface into two relaxed slabs, with the film still strained.", "shortest_distance_across_A": "The shortest distance between an atom of the substrate and one of the film.", "interface_dipole_eV": "How far joining raises the film's levels against the substrate's, from where a common vacuum level puts them."}, "search": ["the learned potential PET-MAD, with D3's dispersion, relaxed 32 placings, and has a work of separation of 1.07 J/m² for this one", "KI ends, before relaxing and in one cell of its face, in KI, KI at 2.5 Å", "Ca₂SiO₄ ends, before relaxing and in one cell of its face, in Ca, O₂ at 0.6 Å, SiO at 1.4 Å, O at 2.0 Å"], "other_endings": [], "bonding": "shortest distance across 2.77 Å (O–K, the film's atom first); contacts within 1.17 times their covalent radii and 0.7 Å of both atoms' shortest: O–K 8.6 per nm² at 2.77–2.81 Å, Ca–I 5.8 per nm² at 3.13–3.27 Å, Si–K 2.9 per nm² at 3.32 Å", "structure": {"cell_A": [[4.959, 0.0, 0.0], [0.0, 7.013, 0.0], [0.0, 0.0, 53.76]], "symbols": "K I K I K I K I K I K I K I K I Ca O O Si O O Ca Ca O O Si O O Ca Ca O O Si O O Ca Ca O O Si O O Ca Ca O O Si O O Ca Ca O O Si O O Ca Ca O O Si O O Ca Ca O O Si O O Ca", "substrate_atoms": 16, "positions_from_the_learned_potential_A": [[2.48, 3.5, 7.08], [2.48, 0.0, 6.96], [0.0, 0.0, 9.38], [4.96, 3.51, 9.43], [2.48, 3.51, 11.9], [2.48, 0.0, 11.9], [0.0, 0.0, 14.38], [0.0, 3.51, 14.38], [2.48, 3.51, 16.86], [2.48, 0.0, 16.86], [0.0, 0.0, 19.34], [0.0, 3.51, 19.34], [2.46, 3.5, 21.66], [2.52, 7.01, 21.93], [0.2, 7.0, 24.77], [4.9, 3.5, 24.08], [4.89, 7.0, 46.8], [4.34, 4.89, 46.54], [4.34, 2.1, 46.54], [4.87, 3.49, 45.85], [1.5, 3.49, 45.58], [1.42, 7.0, 45.26], [2.75, 1.82, 44.79], [2.75, 5.17, 44.79], [4.16, 3.5, 44.34], [4.06, 7.0, 43.93], [0.71, 7.0, 43.74], [1.31, 5.69, 42.98], [1.31, 1.3, 42.98], [0.42, 3.5, 42.45], [2.92, 7.0, 41.75], [3.83, 4.81, 41.14], [3.83, 2.17, 41.14], [3.2, 3.49, 40.39], [1.57, 3.5, 40.33], [1.81, 7.0, 39.77], [0.35, 1.74, 39.33], [0.35, 5.25, 39.32], [3.86, 3.49, 38.88], [4.09, 7.0, 38.32], [2.47, 7.0, 38.25], [1.84, 5.68, 37.5], [1.84, 1.31, 37.5], [2.75, 3.49, 36.9], [0.27, 7.0, 36.21], [4.32, 4.81, 35.6], [4.32, 2.18, 35.6], [4.95, 3.49, 34.85], [1.61, 3.49, 34.78], [1.38, 7.0, 34.23], [2.83, 1.74, 33.78], [2.83, 5.25, 33.78], [4.29, 3.5, 33.33], [4.05, 7.0, 32.78], [0.72, 7.0, 32.71], [1.35, 5.68, 31.96], [1.35, 1.31, 31.96], [0.44, 3.5, 31.35], [2.91, 7.0, 30.67], [3.81, 4.82, 30.09], [3.81, 2.17, 30.09], [3.19, 3.5, 29.34], [1.58, 3.5, 29.22], [1.76, 7.0, 28.73], [0.32, 1.7, 28.28], [0.32, 5.29, 28.28], [3.87, 3.5, 27.83], [4.07, 7.0, 27.37], [2.46, 7.0, 27.22], [1.89, 5.63, 26.5], [1.89, 1.36, 26.5], [2.51, 3.5, 26.11]], "relaxed_positions_A": [[2.48, 3.5, 7.08], [2.48, 0.0, 6.96], [0.0, 0.0, 9.38], [4.96, 3.51, 9.43], [2.48, 3.51, 11.9], [2.48, 0.0, 11.9], [0.0, 0.0, 14.38], [0.0, 3.51, 14.38], [2.48, 3.51, 16.86], [2.48, 0.0, 16.86], [0.0, 0.0, 19.34], [0.0, 3.51, 19.34], [2.46, 3.5, 21.67], [2.52, 7.01, 21.93], [0.21, 7.0, 24.78], [4.9, 3.5, 24.08], [4.89, 7.0, 46.8], [4.34, 4.89, 46.54], [4.34, 2.1, 46.54], [4.87, 3.5, 45.85], [1.5, 3.49, 45.59], [1.42, 7.0, 45.26], [2.75, 1.82, 44.79], [2.75, 5.17, 44.79], [4.16, 3.5, 44.34], [4.05, 7.0, 43.93], [0.71, 7.0, 43.74], [1.31, 5.69, 42.98], [1.31, 1.3, 42.98], [0.42, 3.5, 42.45], [2.91, 7.0, 41.75], [3.83, 4.81, 41.15], [3.83, 2.18, 41.14], [3.19, 3.5, 40.4], [1.57, 3.5, 40.33], [1.8, 7.0, 39.77], [0.35, 1.74, 39.33], [0.35, 5.25, 39.32], [3.86, 3.49, 38.88], [4.09, 7.0, 38.32], [2.47, 7.0, 38.25], [1.83, 5.68, 37.5], [1.83, 1.31, 37.51], [2.75, 3.49, 36.9], [0.27, 7.0, 36.21], [4.31, 4.81, 35.6], [4.31, 2.18, 35.6], [4.95, 3.5, 34.85], [1.61, 3.5, 34.79], [1.38, 7.0, 34.23], [2.83, 1.74, 33.78], [2.83, 5.25, 33.78], [4.28, 3.5, 33.34], [4.05, 7.0, 32.78], [0.71, 7.0, 32.71], [1.35, 5.68, 31.96], [1.35, 1.31, 31.96], [0.44, 3.5, 31.36], [2.91, 7.0, 30.67], [3.81, 4.82, 30.09], [3.81, 2.17, 30.09], [3.19, 3.5, 29.34], [1.57, 3.5, 29.21], [1.76, 7.0, 28.73], [0.32, 1.7, 28.28], [0.32, 5.29, 28.28], [3.88, 3.5, 27.82], [4.07, 7.0, 27.37], [2.46, 7.0, 27.22], [1.89, 5.64, 26.5], [1.89, 1.36, 26.5], [2.51, 3.5, 26.11]], "largest_force_eV_per_A": 0.017}, "run_times": ["structure search with the learned potential PET-MAD and D3 (72 atoms): 155 s on 16 vCPUs (AMD EPYC).", "r²SCAN+rVV10 potentials and edges of a bulk crystal in our DFT code, 2 runs (2 to 28 atoms): 4 to 15 s each on 16 vCPUs (AMD EPYC).", "HSE06 band edges of a bulk crystal in our DFT code (2 atoms): 7 s on 16 vCPUs (AMD EPYC).", "HSE06 band edges of a bulk crystal in our DFT code (28 atoms): 21 s on 60 vCPUs (AMD EPYC).", "r²SCAN+rVV10 relaxation of a slab in our DFT code, 3 runs (16 to 72 atoms): 13 to 197 s each on 16 vCPUs (AMD EPYC, Intel Xeon).", "r²SCAN+rVV10 single point of a slab in our DFT code, 3 runs (16 to 72 atoms): 8 to 140 s each on 16 vCPUs (AMD EPYC, Intel Xeon)."]}